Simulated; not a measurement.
{"formula": "BaBi2Ta2O9", "space_group": "Cmc2_1", "property": "band gap", "method": {"name": "HSE06, without phonons or spin–orbit coupling, but for the values that name the coupling", "program": "dft", "known_error": "In our tests on 25 oxides of early transition metals to which it gave 2 to 4 eV, HSE06 missed the measured gap, mostly an edge of absorption, by 0.4 eV on average, and was usually too wide."}, "notes": ["Whether the gap is direct is left open, since the calculated cell is nearly 2 copies of a smaller one, whose bands it folds together.", "The change that spin–orbit coupling makes to the gap is from HSE06 made self-consistent with it.", "The remaining notes are on the crystal's structure and ground state.", "The crystal's structure is within 0.1 Å of space group Fmm2."], "values": {"band_gap_eV": 3.74, "gap_type": null, "least_direct_gap_eV": null, "band_gap_with_spin_orbit_eV": 3.74}, "structure": {"cell": {"a": 25.301, "b": 5.602, "c": 5.637}, "sites": [["Ba", "4a", 0, 0.2499, 0], ["Bi", "8b", 0.201, 0.2517, 0.1176], ["Ta", "8b", 0.0855, 0.2501, 0.506], ["O", "4a", 0, 0.2491, 0.4933], ["O", "8b", 0.0786, 0.4994, 0.2441], ["O", "8b", 0.0791, 0.0008, 0.244], ["O", "8b", 0.1594, 0.2528, 0.4816], ["O", "8b", 0.25, 0.4988, 0.8089]], "relaxed_in": "r²SCAN", "starting_structure": "a guess, made by putting other elements into another crystal's structure, and relaxing or resizing it with learned potentials"}, "ground_state": {"method": "r²SCAN", "program": "dft", "energy_above_hull_meV_per_atom": 0, "band_gap_eV": 2.85, "band_gap_with_spin_orbit_eV": 2.84, "magnetic_order": "none"}, "run_times": {"this_property": ["HSE06 single point with band energies, 2 runs (28 atoms): 27 s (15 k-points, bands at 2 k-points) and 54 s (36 k-points, bands at 3 k-points) on 16 vCPUs (AMD EPYC).", "HSE06+SOC single point with band energies (28 atoms, 15 k-points, bands at 2 k-points): 2.1 min on 32 vCPUs (AMD EPYC).", "Together these used 89 vCPU-minutes."]}}